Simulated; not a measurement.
{"material": "amorphous Si₈₅Sc₁₅ oxide", "family": "silicate, aluminate and oxynitride glasses", "design": {"Al": 0, "Mg": 0, "Sr": 0, "La": 0, "Y": 0, "Sc": 15, "Ta": 0, "Ti": 0, "nitrogen": 0}, "nominal_atomic_percent": {"Si": 29.06, "Sc": 5.13, "O": 65.81}, "method": "One small cell of this glass, which a learned potential quenched from the melt. r²SCAN in the DFT code relaxed the atoms without spin, in a cell whose volume the potential had set, and HSE06 was run on the result. A gap lies between a cell's highest filled and lowest empty levels at Γ, so tail and defect states count. The formation energy is from the elements' crystals and O₂ and N₂ molecules, with no correction. The quench is many orders of magnitude faster than any real melt's, and the glass has no hydrogen or pores, so a deposited film may be denser or lighter. This composition may crystallise or unmix when it is really melted.", "check_against_measurements": "None of these values has been checked against measurements.", "atoms_in_the_cell": {"O": 52, "Sc": 4, "Si": 23}, "shows_crystalline_order": false, "formation_energy_ev_per_atom": -2.993, "r2scan_gap_ev": 4.537, "hse06_gap_ev": 5.943, "relaxation": {"converged": true, "steps": 11, "energy_change_ev": -0.098, "largest_force_left_ev_per_angstrom": 0.017}, "structure_from_the_learned_potential": {"cubic_cell_side_angstrom": 10.576, "positions_angstrom": {"O": [[7.915, 8.09, 6.805], [9.905, 4.572, 1.083], [9.684, 2.668, 6.281], [5.599, 7.921, 3.588], [7.456, 0.369, 0.996], [4.778, 9.151, 6.658], [3.387, 8.922, 4.297], [3.22, 1.618, 0.656], [8.227, 6.525, 8.927], [7.989, 7.046, 4.406], [6.0, 7.525, 9.791], [3.825, 2.615, 4.16], [0.907, 7.923, 1.446], [5.72, 2.157, 0.16], [4.355, 9.267, 1.633], [10.295, 9.671, 2.92], [1.821, 8.001, 9.036], [9.0, 4.122, 9.158], [4.431, 3.694, 1.857], [9.436, 1.211, 4.107], [10.275, 9.17, 7.878], [3.053, 5.724, 8.368], [5.78, 4.106, 4.418], [1.068, 2.7, 1.729], [8.844, 1.294, 9.415], [6.897, 3.062, 6.7], [2.133, 6.053, 0.175], [2.403, 0.82, 3.128], [7.948, 0.012, 7.131], [7.59, 9.481, 9.559], [5.768, 5.182, 8.913], [1.299, 2.19, 5.001], [6.181, 2.046, 2.751], [4.56, 4.191, 6.913], [2.075, 8.982, 6.579], [7.754, 9.62, 3.805], [6.609, 5.736, 6.246], [10.175, 3.655, 3.687], [9.747, 9.516, 5.438], [8.084, 2.87, 0.995], [7.375, 5.274, 0.364], [3.223, 7.077, 2.454], [1.265, 5.361, 2.513], [3.857, 3.628, 9.645], [0.359, 5.855, 8.689], [1.423, 10.525, 1.044], [9.171, 5.775, 6.696], [1.958, 10.484, 8.806], [4.988, 9.952, 9.563], [7.408, 8.004, 1.797], [3.287, 0.542, 5.644], [9.726, 9.719, 0.353]], "Sc": [[6.215, 9.024, 0.566], [8.352, 2.025, 7.556], [3.218, 10.099, 10.265], [6.155, 9.182, 8.104]], "Si": [[4.302, 4.678, 8.447], [5.08, 3.152, 3.31], [10.268, 2.449, 4.815], [2.696, 1.548, 4.557], [1.954, 1.366, 1.7], [4.137, 8.333, 2.984], [5.984, 4.215, 6.067], [9.384, 5.55, 8.32], [1.822, 6.381, 9.194], [8.997, 9.382, 6.866], [1.88, 6.619, 1.677], [9.265, 10.18, 4.049], [7.214, 8.104, 3.379], [4.3, 2.881, 0.423], [0.303, 4.07, 2.285], [7.929, 6.621, 5.988], [3.446, 9.498, 5.829], [8.593, 4.197, 0.229], [1.347, 9.227, 8.014], [6.81, 6.153, 9.677], [8.519, 10.57, 10.265], [6.866, 1.874, 1.275], [0.258, 9.396, 1.449]]}}, "structure_relaxed_by_dft": {"cubic_cell_side_angstrom": 10.576, "positions_angstrom": {"O": [[7.938, 8.094, 6.78], [9.903, 4.606, 1.073], [9.685, 2.62, 6.237], [5.595, 7.923, 3.62], [7.501, 0.368, 1.006], [4.759, 9.174, 6.646], [3.366, 8.925, 4.27], [3.211, 1.631, 0.663], [8.21, 6.533, 8.923], [7.99, 7.031, 4.401], [5.966, 7.52, 9.838], [3.904, 2.538, 4.221], [0.984, 7.979, 1.421], [5.727, 2.123, 0.202], [4.363, 9.244, 1.619], [10.239, 9.625, 2.889], [1.808, 7.954, 9.032], [8.976, 4.136, 9.153], [4.443, 3.66, 1.905], [9.468, 1.212, 4.029], [10.281, 9.16, 7.859], [3.034, 5.686, 8.389], [5.805, 4.101, 4.448], [1.091, 2.762, 1.766], [8.867, 1.276, 9.389], [6.922, 3.113, 6.753], [2.1, 6.026, 0.188], [2.414, 0.835, 3.118], [7.948, 0.0, 7.128], [7.56, 9.491, 9.552], [5.766, 5.204, 8.909], [1.304, 2.247, 4.936], [6.254, 2.068, 2.773], [4.556, 4.178, 6.935], [2.072, 8.906, 6.577], [7.741, 9.616, 3.836], [6.587, 5.768, 6.252], [10.126, 3.692, 3.676], [9.775, 9.575, 5.435], [8.111, 2.868, 0.97], [7.362, 5.27, 0.366], [3.252, 7.054, 2.438], [1.23, 5.414, 2.542], [3.898, 3.634, 9.687], [0.336, 5.831, 8.692], [1.376, 0.011, 1.044], [9.154, 5.746, 6.694], [1.983, 10.42, 8.797], [4.959, 9.955, 9.532], [7.403, 8.015, 1.812], [3.182, 0.508, 5.67], [9.74, 9.682, 0.293]], "Sc": [[6.224, 9.02, 0.557], [8.367, 2.022, 7.536], [3.225, 10.133, 10.27], [6.137, 9.254, 8.063]], "Si": [[4.306, 4.676, 8.465], [5.119, 3.124, 3.351], [10.266, 2.455, 4.765], [2.691, 1.538, 4.557], [1.939, 1.4, 1.71], [4.146, 8.327, 2.979], [5.988, 4.234, 6.098], [9.361, 5.556, 8.317], [1.799, 6.343, 9.204], [9.01, 9.382, 6.844], [1.889, 6.631, 1.682], [9.251, 10.184, 4.034], [7.206, 8.103, 3.396], [4.323, 2.874, 0.462], [0.282, 4.116, 2.295], [7.929, 6.623, 5.985], [3.411, 9.47, 5.815], [8.589, 4.209, 0.222], [1.35, 9.174, 8.006], [6.806, 6.169, 9.689], [8.53, 10.566, 10.241], [6.908, 1.863, 1.292], [0.249, 9.415, 1.429]]}}, "run_times": ["a learned potential's quench at 7 K/ps in LAMMPS, 4 melts to a run, 4 runs (398 to 400 atoms): 3,362 to 3,543 s each on 4 vCPUs (AMD EPYC).", "a learned potential's quench of 6 small cells in LAMMPS (79 atoms): 186 s on 4 vCPUs (AMD EPYC).", "r²SCAN relaxation, 6 runs (79 atoms): 48 to 94 s each on 16 vCPUs (Intel Xeon).", "r²SCAN single point, 6 runs (79 atoms): 8 to 13 s each on 16 vCPUs (Intel Xeon).", "HSE06 single point, 6 runs (79 atoms): 23 to 32 s each on 16 vCPUs (Intel Xeon)."]}